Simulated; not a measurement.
{"formula": "FrRbTl2Cl8", "space_group": "I-4", "property": "Bader charges", "method": {"name": "r²SCAN+rVV10, with Bader's analysis of the density", "program": "our DFT code", "known_error": "In our tests on over 100 crystals, our DFT code's and VASP's mean charges of an element differed by 0.01 e in the median, and by about 0.3 e at most, in perchlorates, where our DFT code's match a calculation with all the electrons."}, "notes": ["A Bader charge is not an oxidation state: in a salt it's usually smaller, and in an alloy it also counts how the atoms share the space.", "Our own script averages the atoms' charges, and gives any maximum of the density on a bond between two like atoms of a non-metal or metalloid to those atoms.", "The values leave out spin–orbit coupling.", "The remaining notes are on the crystal's structure and ground state.", "Nearly all the compounds of Fr from which the hull is built are copies of like elements' compounds, so a missing competing phase is likelier than usual.", "The gap of a halide in r²SCAN+rVV10 is typically 25 to 35% too narrow, by our tests."], "structure": {"cell": {"a": 7.273, "c": 15.522}, "sites": [["Fr", "2a", 0, 0, 0], ["Rb", "2c", 0, 0.5, 0.25], ["Tl", "2b", 0, 0, 0.5], ["Tl", "2d", 0, 0.5, 0.75], ["Cl", "8g", 0.1529, 0.232, 0.41], ["Cl", "8g", 0.1767, 0.7241, 0.8344]], "relaxed_in": "r²SCAN+rVV10", "starting_structure": "a guess, made by putting other elements into another crystal's structure, with its cell estimated from like compounds, by learned potentials and a fit to DFT's volumes"}, "values": {"mean_charges_e": {"Fr": 0.89, "Rb": 0.88, "Tl": 1.36, "Cl": -0.56}, "mean_basin_volumes_Å3": {"Fr": 41.0, "Rb": 28.1, "Tl": 20.9, "Cl": 34.7}}, "ground_state": {"method": "r²SCAN+rVV10", "program": "our DFT code", "energy_above_hull_meV_per_atom": 42, "magnetic_order": "none"}, "notes_on_the_results": {"notes": ["The basins leave out 5% of the cell, where the density is under 0.001 electrons per bohr³."]}, "run_times": {"this_property": ["Our DFT code, r²SCAN+rVV10 single point with Bader charges (12 atoms, 5×5×5 k-mesh): 87 s on 4 vCPUs (Intel Xeon)."]}}